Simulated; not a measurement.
{"formula": "LaCu3Ga2", "space_group": "Cmmm", "property": "orbital make-up of the electronic states", "method": {"name": "r²SCAN, with Löwdin's projections of the states", "program": "our DFT code", "known_error": "In our tests on 61 crystals, our DFT code and VASP agreed within 0.05 eV on a centre and 1 point on a share nine times in ten, but another choice of orbitals often changes a share by 10 to 60% of itself, and typically moves a centre by 0.1 eV, or by 0.3 for an early metal's d and 0.7 for a metal's p."}, "notes": ["Our DFT code projects the states on free atoms' orbitals, made orthogonal by Löwdin's method, and our own script averages over energy, so counts and shares are approximate.", "A shell's centre is the mean energy of the middle 80% of its filled states, over all its element's atoms, and its marks are the means around their 10% and 90% points. Its count includes its share of the bonds, so a formally empty shell has one too.", "Energies are from the Fermi level, and states are counted down to −12 eV, or −17 for La 5d, Ga 4s and Ga 4p. A shell may have gaps between its marks, so its centre is a mean and needn't be a level. Weight in a distant band can pull a mark far out, and the centre too.", "Densities of states are of both spins, and are converged to about 5%, except beside narrow peaks and in dips. Those at the Fermi level are averaged over about 0.1 eV, so beside a steep edge they take in its tail.", "The rest of the states lies in shells that aren't named, such as most elements' outer s, or in no orbital, as between the atoms. Most metals' empty p shells aren't projected on, so their neighbours' counts and shares take in part of that weight.", "The d shell of La is wide enough to take in part of the neighbours' states, so its weight in the filled states and at the Fermi level can be too high.", "The f shell of La is empty in the free atom, so its count is mixed in from other states, and its weight in the filled states and at the Fermi level depends much on the projection."], "values": {"filled_shells": {"La 5d": {"electrons_per_atom": 2.4, "centre_eV": -2.42, "lower_mark_eV": -6.5, "upper_mark_eV": -0.3}, "La 4f": {"electrons_per_atom": 0.2, "centre_eV": -1.96, "lower_mark_eV": -4.6, "upper_mark_eV": -0.2}, "Cu 3d": {"electrons_per_atom": 9.7, "centre_eV": -3.21, "lower_mark_eV": -4.1, "upper_mark_eV": -2.2}, "Ga 4s": {"electrons_per_atom": 1.2, "centre_eV": -6.73, "lower_mark_eV": -9.2, "upper_mark_eV": -2.0}, "Ga 4p": {"electrons_per_atom": 2.5, "centre_eV": -3.19, "lower_mark_eV": -7.8, "upper_mark_eV": -0.5}}, "states_at_the_fermi_level_per_eV_per_atom": 0.39, "mean_states_per_eV_per_atom_in_ranges_from_the_fermi_level": {"−1.5 to 0 eV": 0.51, "−0.3 to 0 eV": 0.43, "0 to 0.3 eV": 0.36, "0 to 1.5 eV": 0.31}, "shares_at_the_fermi_level_percent": {"Ga 4p": 35, "La 5d": 29, "Cu 3d": 13, "La 4f": 4, "Ga 4s": 3, "the rest": 16}, "states_at_the_fermi_level_per_eV_per_atom_of_its_element": {"La 5d": 0.69, "La 4f": 0.096, "Cu 3d": 0.1, "Ga 4s": 0.035, "Ga 4p": 0.42}}, "structure": {"cell": {"a": 5.331, "b": 8.961, "c": 4.175}, "sites": [["La", "2a", 0, 0, 0], ["Cu", "2c", 0.5, 0, 0.5], ["Cu", "4i", 0, 0.3396, 0], ["Ga", "4f", 0.25, 0.25, 0.5]], "relaxed_in": "r²SCAN", "starting_structure": "a guess, made by putting other elements into another crystal's structure, and relaxing or resizing it with learned potentials"}, "ground_state": {"method": "r²SCAN", "program": "our DFT code", "energy_above_hull_meV_per_atom": 14, "magnetic_order": "none"}, "notes_on_the_results": {"notes": ["Within 1.5 eV of the Fermi level the density of states, per eV and atom and averaged over about 0.1 eV, is highest (0.62) at −1.20 eV. It stays above half of that from −2.03 to +0.53 eV, which reaches beyond those 1.5 eV. Within 1.5 eV of the Fermi level it is lowest (0.25) at +1.05 eV."]}, "run_times": {"this_property": ["Our DFT code, r²SCAN single point with density of states (6 atoms, 576 k-points, 3,136-point k-mesh for the density of states): 19 s on 16 vCPUs (AMD EPYC)."]}}